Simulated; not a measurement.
{"title": "Ordered monolayers of R–SiMe₂(NMe₂) (R = octyl) on hydroxylated α-Al₂O₃(1-102), with 4.1 terminal OH and 4.1 bridging OH per nm²", "method": "Plane-wave PAW DFT in VASP 6.6.1, at 0 K with no vibrations. rev-vdW-DF2 relaxed the structures, and r²SCAN+rVV10, optB88-vdW and BEEF-vdW are single points on those. The three vdW-DFs use VASP's recommended PAW datasets at 500 eV, and r²SCAN+rVV10 harder ones at 600 eV. The single points have real-space projectors, a dipole correction and on a metal a finer mesh of k-points than the relaxations. Smearing is Gaussian, of 0.15 eV on a metal and otherwise 0.03, and energies are extrapolated to none. At each density, rigid molecules with extended chains were packed from random starts, the learned potential PET-MAD-S with D3 relaxed and varied the best of those, and DFT relaxed the lowest few. The free molecule is the lowest of up to four conformers, with its chain extended.", "known_errors": "This kind of calculation missed our marks against measured monolayers, each of which was compared at its measured density, or else at the one with the lowest energy per molecule. For 33 layers the change of work function was off by 0.5 to 0.6 eV (69 to 87%, by the functional), mostly too negative, which is about as poor as guessing one value. Only 8 of those were measured from a clean face, and there rev-vdW-DF2 was off by 0.4 eV (56%). The tilts of 22 were off by 23° (109%), mostly too large. The thicknesses of 13 were off by 18%, and the densities of 18 by 19%, both mostly too small. The energies are unchecked. A second, harder search of 55 random layers found a packing over 0.1 eV lower for 3 of them, by up to 0.3 eV (16%). It moved their changes of work function, which depend strongly on the packing, by about 0.14 eV (12%) on average, and by up to 1.6 eV. Finer k-points moved 16 layers' energies by at most 0.02 eV (0.3% on average). The layer is a perfect crystal with at most three molecules in its cell, on a flat face. So small a cell can space the heads unevenly, which overstates a layer's crowding. A real layer has disordered chains, domains and pinholes, and may rebuild the face, as thiolates do on Cu, Ag and Au by binding adatoms. The search started from the stated form of the head, with acidic protons free to move, so another form may be lower. No barrier to forming the layer, or to its falling apart, was calculated. The energies leave out the entropy that a gas loses on binding, and any solvent, so they don't by themselves say which density forms. ", "face": {"name": "hydroxylated α-Al₂O₃(1-102), with 4.1 terminal OH and 4.1 bridging OH per nm²", "made": "The slab was cut from the bulk crystal, with 3 layers of five planes, of which the lowest is held. Water was split on it, at places that were sought with the learned potential PET-MAD and ranked in r²SCAN+rVV10. Its back has the same ending, which is held too. It keeps the lattice constants of r²SCAN+rVV10, and was relaxed again in each layer's own cell.", "known_error": "The values are for the face as it was prepared, unless a doubt says otherwise."}, "molecule": {"formula": "C₁₂H₂₉NSi", "smiles": "CN(C)[Si](C)(C)CCCCCCCC", "R": "octyl"}, "equation": "O–H* + R–SiMe₂(NMe₂) → O–SiMe₂R* + HNMe₂", "notation": "* marks what is on the face, and a negative energy is downhill from the clean face and the gas. A tilt is from the face's normal, and the thickness runs from the clean face's highest atom to each molecule's highest, both other than H, and is averaged over the cell's molecules. The change of work function is that of the vacuum level over the face, against that under the slab. It leaves out band bending.", "layers": [{"molecules_per_nm²": 2.74, "area_per_molecule_Å²": 36.5, "molecules_in_the_cell": 2, "k_points": "2×3", "energy_of_the_equation_per_molecule_eV": {"rev-vdW-DF2": -1.27, "r²SCAN+rVV10": -1.36, "optB88-vdW": -1.62, "BEEF-vdW": -1.15}, "energy_per_area_in_rev-vdW-DF2_eV_per_nm²": -3.5, "change_of_work_function_eV": {"rev-vdW-DF2": 0.18, "r²SCAN+rVV10": 0.19, "optB88-vdW": 0.18, "BEEF-vdW": 0.19}, "tilt_of_each_tail_degrees": [42, 50], "thickness_Å": 8.8, "gauche_bonds_within_the_cell's_tails": 0, "each_molecule's_bonds_to_the_face_Å": ["Si–O 1.65", "Si–O 1.66"], "packings_relaxed_with_the_potential": 80, "DFT's_other_packings_above_it_eV_per_molecule": [0.0, 0.1]}, {"molecules_per_nm²": 2.05, "area_per_molecule_Å²": 48.7, "molecules_in_the_cell": 1, "k_points": "3×3", "energy_of_the_equation_per_molecule_eV": {"rev-vdW-DF2": -1.45, "r²SCAN+rVV10": -1.54, "optB88-vdW": -1.82, "BEEF-vdW": -1.39}, "energy_per_area_in_rev-vdW-DF2_eV_per_nm²": -3.0, "change_of_work_function_eV": {"rev-vdW-DF2": 0.2, "r²SCAN+rVV10": 0.22, "optB88-vdW": 0.2, "BEEF-vdW": 0.19}, "tilt_of_each_tail_degrees": [67], "thickness_Å": 5.9, "gauche_bonds_within_the_cell's_tails": 0, "each_molecule's_bonds_to_the_face_Å": ["Si–O 1.66"], "packings_relaxed_with_the_potential": 80, "DFT's_other_packings_above_it_eV_per_molecule": [0.0, 0.17]}], "between_the_densities": {"molecules_per_nm²_with_the_lowest_energy_per_molecule": {"rev-vdW-DF2": 2.05, "r²SCAN+rVV10": 2.05, "optB88-vdW": 2.05, "BEEF-vdW": 2.05}, "one_density_is_within_0.05_eV_of_the_lowest_in_every_method": true, "energy_of_each_added_molecule_eV": {"from 2.05 to 2.74 per nm²": {"rev-vdW-DF2": -0.8, "r²SCAN+rVV10": -0.8, "optB88-vdW": -1.0, "BEEF-vdW": -0.4}}, "note": "An added molecule's energy is a small difference between two layers, which magnifies their errors several times."}, "structure_of_one_layer": {"molecules_per_nm²": 2.74, "cell_Å": [[-5.94, 9.018, 0.0], [-6.614, -2.254, 0.0], [0.0, 0.0, 48.0]], "atoms_Å": ["O -5.80 2.26 1.74 held", "H -5.67 2.85 1.00 held", "O -8.39 2.91 3.03 held", "H -8.78 3.56 2.36 held", "O -6.43 4.76 3.12 held", "Al -6.50 2.91 3.25 held", "Al -5.60 -0.57 3.58 held", "O -6.41 1.12 4.07 held", "O -4.73 3.15 4.11 held", "Al -7.93 0.29 4.81 held", "Al -4.60 1.47 4.88 held", "O -2.81 1.32 5.22 held", "O -4.79 -0.46 5.23 held", "O -9.08 6.66 6.56", "O -7.06 8.48 6.58", "Al -10.58 5.43 6.92", "Al -5.51 -0.20 6.95", "O -2.95 2.60 7.64", "O -7.89 2.34 7.66", "Al -9.52 7.40 8.37", "Al -4.44 1.76 8.39", "O -9.72 5.48 8.73", "O -5.95 0.54 8.76", "O -8.48 0.89 10.07", "O -5.61 8.13 10.09", "Al -10.42 5.74 10.43", "Al -7.10 6.92 10.51", "O -10.30 4.04 11.18", "O -6.86 -0.69 11.25", "Al -7.67 0.99 11.76", "Al -8.54 4.28 12.08", "O -8.61 2.43 12.21", "O -2.45 2.04 12.34", "H -2.03 1.38 12.99", "O -0.79 0.45 13.64", "O -1.61 0.01 1.74 held", "H -1.49 0.60 1.00 held", "O -4.21 0.65 3.03 held", "H -4.60 1.31 2.36 held", "O -2.25 2.51 3.12 held", "Al -2.32 0.65 3.25 held", "Al -7.36 6.20 3.58 held", "O -8.17 7.89 4.07 held", "O -7.16 -1.36 4.11 held", "Al -9.69 7.05 4.81 held", "Al -6.36 8.23 4.88 held", "O -11.18 5.83 5.22 held", "O -6.55 6.30 5.23 held", "O -4.89 4.40 6.56", "O -9.49 3.97 6.58", "Al -6.40 3.18 6.92", "Al -7.26 6.57 6.95", "O -11.32 7.11 7.65", "O -3.70 0.09 7.66", "Al -5.33 5.14 8.36", "Al -6.20 8.53 8.39", "O -5.53 3.23 8.73", "O -7.71 7.31 8.76", "O -4.28 -1.36 10.09", "O -8.03 3.61 10.08", "Al -6.23 3.47 10.42", "Al -9.53 2.39 10.49", "O -6.11 1.80 11.22", "O -8.61 6.06 11.28", "Al -9.43 7.75 11.81", "Al -4.36 2.04 12.13", "O -4.43 0.19 12.22", "O -10.82 6.53 12.32", "H -10.43 5.84 12.99", "O -9.33 4.86 13.59", "H -9.48 4.24 14.32", "O -9.98 4.52 1.74 held", "H -9.86 5.11 1.00 held", "O -5.96 7.42 3.03 held", "H -6.35 8.07 2.36 held", "O -10.62 7.02 3.12 held", "Al -10.69 5.16 3.25 held", "Al -3.17 3.94 3.58 held", "O -3.98 5.63 4.07 held", "O -8.92 5.40 4.11 held", "Al -5.50 4.80 4.81 held", "Al -8.79 3.72 4.88 held", "O -6.99 3.58 5.22 held", "O -8.98 1.79 5.23 held", "O -7.32 -0.11 6.56", "O -5.31 1.72 6.58", "Al -2.21 0.92 6.92", "Al -3.08 4.31 6.95", "O -7.14 4.85 7.64", "O -5.46 6.85 7.66", "Al -7.76 0.63 8.36", "Al -8.63 4.02 8.39", "O -1.35 0.97 8.73", "O -3.52 5.04 8.75", "O -6.05 5.41 10.07", "O -3.85 1.36 10.08", "Al -2.05 1.21 10.42", "Al -5.33 0.15 10.50", "O -1.92 -0.46 11.24", "O -4.43 3.81 11.26", "Al -5.24 5.51 11.75", "Al -6.09 8.82 12.10", "O -6.17 6.95 12.23", "O -6.65 4.30 12.31", "H -6.24 3.62 12.95", "O -5.10 2.65 13.64", "Si -5.37 2.62 15.27", "C -7.22 2.91 15.51", "C -4.35 3.99 16.05", "C -4.90 0.97 16.02", "C -5.11 0.85 17.54", "C -4.58 -0.47 18.11", "C -5.10 -0.81 19.51", "C -4.48 -2.09 20.06", "C -5.21 -2.68 21.27", "C -4.64 -4.02 21.72", "C -5.41 -4.66 22.86", "H -7.50 3.96 15.30", "H -7.79 2.27 14.82", "H -7.54 2.67 16.54", "H -3.27 3.81 15.88", "H -4.60 4.97 15.61", "H -4.51 4.07 17.14", "H -3.85 0.78 15.78", "H -5.47 0.18 15.49", "H -4.61 1.69 18.06", "H -6.18 0.95 17.78", "H -3.48 -0.46 18.11", "H -4.86 -1.29 17.42", "H -4.91 0.03 20.20", "H -6.20 -0.92 19.46", "H -4.47 -2.86 19.26", "H -3.42 -1.91 20.31", "H -5.18 -1.96 22.11", "H -6.28 -2.81 21.01", "H -4.63 -4.71 20.85", "H -3.58 -3.89 22.01", "H -4.99 -5.64 23.15", "H -5.41 -4.02 23.76", "H -6.47 -4.83 22.58", "Si -1.11 -0.25 15.10", "C -2.60 -1.35 14.78", "C -1.40 1.12 16.36", "C 0.37 -1.26 15.68", "C 0.39 -1.69 17.16", "C -0.70 -2.70 17.54", "C -0.47 -3.35 18.91", "C -1.37 -4.57 19.14", "C -1.09 -5.32 20.44", "C -1.89 -6.62 20.56", "C -1.63 -7.37 21.86", "H -3.42 -0.77 14.31", "H -2.27 -2.17 14.12", "H -3.05 -1.84 15.67", "H -1.92 0.77 17.27", "H -0.43 1.53 16.67", "H -1.98 1.95 15.94", "H 1.27 -0.64 15.47", "H 0.46 -2.15 15.03", "H 1.37 -2.14 17.40", "H 0.30 -0.80 17.81", "H -0.74 -3.49 16.77", "H -1.70 -2.21 17.53", "H 0.59 -3.66 18.98", "H -0.63 -2.60 19.72", "H -2.43 -4.26 19.11", "H -1.23 -5.27 18.30", "H -0.01 -5.56 20.50", "H -1.30 -4.67 21.31", "H -2.97 -6.39 20.48", "H -1.65 -7.27 19.70", "H -2.21 -8.31 21.92", "H -0.56 -7.63 21.96", "H -1.90 -6.76 22.74"]}, "run_times": ["rev-vdW-DF2 relaxation of a molecule in VASP, with the learned potential PET-MAD-S choosing the steps, 4 runs (43 atoms): 405 to 724 s each on 32 vCPUs (AMD EPYC).", "single points of a molecule in VASP, in rev-vdW-DF2, optB88-vdW, BEEF-vdW (43 atoms): 552 s on 32 vCPUs (AMD EPYC).", "single points of a molecule in VASP, in r²SCAN+rVV10 (43 atoms): 571 s on 32 vCPUs (AMD EPYC).", "rev-vdW-DF2 relaxation of a molecule in VASP, with the learned potential PET-MAD-S choosing the steps (10 atoms): 458 s on 8 vCPUs (AMD EPYC).", "single points of a molecule in VASP, in rev-vdW-DF2, optB88-vdW, BEEF-vdW (10 atoms): 708 s on 8 vCPUs (AMD EPYC).", "single points of a molecule in VASP, in r²SCAN+rVV10 (10 atoms): 599 s on 8 vCPUs (AMD EPYC).", "search over packings with the learned potential PET-MAD-S and D3 (174 atoms): 1,141 s on 32 vCPUs (Intel Xeon).", "rev-vdW-DF2 relaxation in VASP, with the learned potential PET-MAD-S choosing the steps, 12 runs (72 to 174 atoms): 247 to 2,290 s each on 32 vCPUs (AMD EPYC, Intel Xeon).", "single points in VASP, in rev-vdW-DF2, optB88-vdW, BEEF-vdW, 4 runs (72 to 174 atoms): 493 to 1,088 s each on 32 vCPUs (AMD EPYC, Intel Xeon).", "single points in VASP, in r²SCAN+rVV10, 4 runs (72 to 174 atoms): 648 to 2,675 s each on 32 vCPUs (AMD EPYC, Intel Xeon).", "single points in VASP, in rev-vdW-DF2, with spin, 2 runs (105 to 174 atoms): 934 to 1,109 s each on 32 vCPUs (AMD EPYC).", "search over packings with the learned potential PET-MAD-S and D3 (105 atoms): 637 s on 16 vCPUs (AMD EPYC)."]}